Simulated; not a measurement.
{"property": "ideal hydrostatic tensile strength", "host": "BAs", "host_structure": "zinc-blende", "load": "hydrostatic tension", "series": ["Ideal strengths of zinc-blende BAs", "The ideal strength of crystals in hydrostatic tension"], "definition": "The crystal is expanded, with its atoms relaxed and its shape set so that the stress is the same in every direction. The strain is the mean linear one. The x axis is along [1 0 0]. The ideal strength is the first peak of the true stress against the engineering strain, along a path that keeps the cell's periodicity and the symmetry that the load leaves. It is an upper bound for a crystal with no defects, and real ones usually fail far below it.", "method": "r²SCAN, PBEsol and RPBE each relaxed the crystal and followed its own path, in VASP 6.6.1 (a patched build), in a cell of 2 atoms with 10,648 k-points and Gaussian smearing of 0.1 eV. All values are from plane waves to 600 eV and the PAW datasets B_GW and As_d. Stresses were corrected for the basis's Pulay stress. An optimiser of ours relaxed whatever the load's symmetry leaves free, until what was left should change the stress by about 1% or 0.02 GPa, though a point, even the peak, can be some 6% high where the crystal is about to give way. A fall of under 2% or 0.03 GPa isn't counted as a peak. The peak is the highest calculated point, so its strain can be off by half a step, and its stress can be about 2% low. HSE06 is a single point at r²SCAN's peak, on 216 k-points. Its stress is the slope of its energy along that path, with r²SCAN's change to the finer mesh added, so it only estimates its own peak. The runs had no spin, and at the highest stress a start from parallel moments found no lower state. r²SCAN's path was tested near its highest stress, and further back if it was unstable there. The test took the phonons by finite displacements (Phonopy), at the 16 wavevectors of a supercell of 32 atoms with 64 k-points, and long waves in every direction from the elastic constants under that stress. It misses instabilities at other wavevectors, and any that has healed by that strain. Wavevectors are in the conventional cell's reciprocal vectors. Gaps are those on the k-mesh. There is no spin–orbit coupling, zero-point motion or temperature.", "known_errors": "Values of this sort haven't been checked against measurements. In a sample of cases, a finer k-mesh with less smearing moved most peaks by under 1%, but several metals' by up to 7%. Where a curve pauses, the mesh can also decide whether that pause counts as the first peak, and so change the value severalfold. Single points in a second code, our DFT code, on the same structures gave most peak stresses within 2%, and all over 1 GPa within 6%. Where PBEsol's peak was estimated in the same way as HSE06's, as a test, it missed that functional's own by 1% at the median, but by over 10% in a few cases.", "peak_stress_GPa": {"r2SCAN": 23.8, "PBEsol": 23.9, "RPBE": 20.5, "HSE06": 25.2}, "agreement": "The methods span 4.7 GPa, or 20% of their mean size.", "strain_at_the_peak_percent": {"r2SCAN": 16.0, "PBEsol": 16.0, "RPBE": 16.0}, "how_the_path_ends": {"r2SCAN, PBEsol and RPBE": "The stress passes through a smooth peak."}, "earlier_instability": "In r²SCAN no tested phonon or long wave is clearly unstable at a strain of 12.0%, where the stress is 97% of its highest.", "peak_stress_over_three_times_the_bulk_modulus_r2SCAN": 0.057, "unstrained_crystal": {"space_group": "F-43m (216)", "conventional_cell_to_which_the_indices_refer": {"r2SCAN": {"a_ang": 4.786}, "PBEsol": {"a_ang": 4.767}, "RPBE": {"a_ang": 4.839}}, "three_times_the_bulk_modulus_from_the_elastic_constants_r2SCAN_GPa": 419, "the_same_from_a_parabola_through_the_path's_first_three_points_r2SCAN_GPa": 418, "structure_r2SCAN": {"cell_ang": [[0.0, 2.393, 2.393], [2.393, 0.0, 2.393], [2.393, 2.393, 0.0]], "atoms_ang": ["B 0.000 0.000 0.000", "As 1.196 1.196 1.196"]}}, "path_r2SCAN": {"columns": ["strain_percent", "stress_GPa", "energy_meV_per_atom", "volume_change_percent", "the_B–As_bond_that_stretches_most_ang", "gap_eV"], "rows": ["0.0 | 0.0 | 0.0 | 0.0 | 2.072 | 1.37", "0.8 | 3.18 | 3.4 | 2.4 | 2.089 | 1.39", "2.0 | 7.35 | 20.3 | 6.1 | 2.114 | 1.43", "4.0 | 12.9 | 76.4 | 12.5 | 2.155 | 1.48", "6.0 | 17.0 | 161.8 | 19.1 | 2.197 | 1.52", "8.0 | 19.9 | 270.9 | 26.0 | 2.238 | 1.56", "10.0 | 21.9 | 398.8 | 33.1 | 2.28 | 1.39", "12.0 | 23.1 | 541.4 | 40.5 | 2.321 | 1.04", "14.0 | 23.7 | 695.0 | 48.2 | 2.363 | 0.54", "16.0 | 23.8 | 856.5 | 56.1 | 2.404 | 0.0", "18.0 | 23.6 | 1023.1 | 64.3 | 2.445 | 0.0", "20.0 | 23.1 | 1192.8 | 72.8 | 2.487 | 0.0"]}, "tests_of_stability_r2SCAN": {"columns": ["strain_percent", "lowest_phonon", "stiffness_of_the_softest_long_wave_GPa"], "rows": ["12.0 | 4.36 THz at q = (0, 0.5, -0.5) | 51.4"]}, "path_PBEsol_strain_percent_and_stress_GPa": "0.0 0.01; 0.8 3.19; 2.0 7.38; 4.0 13.0; 6.0 17.0; 8.0 20.0; 10.0 21.9; 12.0 23.1; 14.0 23.7; 16.0 23.9; 18.0 23.6; 20.0 23.2", "path_RPBE_strain_percent_and_stress_GPa": "0.0 -0.01; 0.8 2.84; 2.0 6.53; 4.0 11.4; 6.0 15.0; 8.0 17.5; 10.0 19.1; 12.0 20.1; 14.0 20.5; 16.0 20.5; 18.0 20.3; 20.0 19.8", "at_the_highest_stress_r2SCAN": {"space_group": "F-43m (216)", "stresses_xx_yy_zz_yz_xz_xy_GPa_tension_positive": [23.8, 23.8, 23.8, 0.0, 0.0, 0.0], "bonds_in_the_cell_with_their_lengths_unstrained_and_here_ang": ["4 B–As: 2.07 to 2.40"], "structure": {"cell_ang": [[0.0, 2.776, 2.776], [2.776, 0.0, 2.776], [2.776, 2.776, 0.0]], "atoms_ang": ["B 0.000 0.000 0.000", "As 1.388 1.388 1.388"]}}, "gaps_there_on_HSE06's_mesh_eV": {"HSE06": 0.51, "r2SCAN": 0.0}, "run_times": ["r²SCAN relaxation of the crystal, in VASP (2 atoms): 215 s on 16 vCPUs (AMD EPYC).", "r²SCAN relaxations along the path, in VASP (2 atoms): 239 s on 16 vCPUs (AMD EPYC).", "r²SCAN single point at the peak, and a trial of moments, in VASP (2 atoms): 43 s on 16 vCPUs (AMD EPYC).", "HSE06 single point at the peak, in VASP (2 atoms): 462 s on 32 vCPUs (AMD EPYC).", "r²SCAN single point at the peak, in VASP (2 atoms): 15 s on 16 vCPUs (AMD EPYC).", "r²SCAN phonons and stiffness of the unstrained crystal, in VASP (32 atoms): 1,911 s on 32 vCPUs (AMD EPYC).", "r²SCAN phonons and stiffness of the strained crystal, in VASP (32 atoms): 943 s on 32 vCPUs (AMD EPYC).", "PBEsol relaxation of the crystal, in VASP (2 atoms): 19 s on 16 vCPUs (Intel Xeon).", "PBEsol relaxations along the path, in VASP (2 atoms): 106 s on 16 vCPUs (AMD EPYC).", "RPBE relaxation of the crystal, in VASP (2 atoms): 25 s on 16 vCPUs (AMD EPYC).", "RPBE relaxations along the path, in VASP (2 atoms): 125 s on 16 vCPUs (AMD EPYC)."]}